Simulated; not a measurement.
{"series": "Ordered monolayers: R = ethyl; bare anatase TiO₂(101); 5.17 molecules per nm²", "what_changes": "the head", "about": "These values are gathered from the members' own records, and the series may have further members that aren't given here. A pair of members is compared in the methods that have both. The methods disagree on it if two put it in opposite orders, each by more than any stated margin, and it's otherwise too close to tell if one is within that margin. Signs are counted likewise. A percentage is null where the mean size is within the margin. Agreement between methods doesn't show that they're right.", "quantities": [{"quantity": "the energy of the equation, per molecule, in eV", "methods_and_checks": ["Plane-wave PAW DFT in VASP 6.6.1, at 0 K with no vibrations. rev-vdW-DF2 relaxed the structures, and r²SCAN+rVV10, optB88-vdW and BEEF-vdW are single points on those. These calculations missed our marks against measured monolayers, as their changes of work function are off by 69 to 87%, mostly too negative, and their energies are unchecked. A second, harder search of 55 random layers found a packing over 0.1 eV lower for 3 of them, by up to 0.3 eV (16%). It moved their changes of work function, which depend strongly on the packing, by about 0.14 eV (12%) on average, and by up to 1.6 eV."], "members": [{"member": "R–COOH → RCOO* + H*", "note": "Protons moved as it relaxed. In each cell the molecules have given 1 to the face, where by the equation they give 2. The values are of the relaxed structure.", "rev-vdW-DF2": -1.33, "r²SCAN+rVV10": -1.46, "optB88-vdW": -1.51, "BEEF-vdW": -1.01}, {"member": "R–PO(OH)₂ → RPO₃H* + H*", "note": "Protons moved as it relaxed. In each cell the molecules have given 1 to the face, where by the equation they give 2. The values are of the relaxed structure.", "rev-vdW-DF2": -1.96, "r²SCAN+rVV10": -2.19, "optB88-vdW": -2.19, "BEEF-vdW": -1.34}, {"member": "R–SH → RS* + H*", "note": "Protons moved as it relaxed. In each cell the molecules have given 1 to the face, where by the equation they give 2. The values are of the relaxed structure.", "rev-vdW-DF2": -0.85, "r²SCAN+rVV10": -0.97, "optB88-vdW": -0.99, "BEEF-vdW": -0.49}], "agreement": {"margin": 0.1, "all methods": {"on_each_member's_sign": {"agree": 3, "disagree": 0}, "on_each_pair's_order": {"agree": 3, "disagree": 0}}, "r²SCAN+rVV10 against rev-vdW-DF2": {"on_each_member's_sign": {"agree": 3, "disagree": 0}, "on_each_pair's_order": {"agree": 3, "disagree": 0}, "mean_difference": -0.16, "mean_absolute_difference_as_percent_of_the_mean_size": 11.6, "mean_absolute_difference_in_changes_between_members_as_percent_of_their_mean_size": 9.9}, "optB88-vdW against rev-vdW-DF2": {"on_each_member's_sign": {"agree": 3, "disagree": 0}, "on_each_pair's_order": {"agree": 3, "disagree": 0}, "mean_difference": -0.183, "mean_absolute_difference_as_percent_of_the_mean_size": 13.3, "mean_absolute_difference_in_changes_between_members_as_percent_of_their_mean_size": 8.1}, "BEEF-vdW against rev-vdW-DF2": {"on_each_member's_sign": {"agree": 3, "disagree": 0}, "on_each_pair's_order": {"agree": 3, "disagree": 0}, "mean_difference": 0.433, "mean_absolute_difference_as_percent_of_the_mean_size": 31.4, "mean_absolute_difference_in_changes_between_members_as_percent_of_their_mean_size": 27.0}}}, {"quantity": "the change of work function, in eV", "methods_and_checks": ["Plane-wave PAW DFT in VASP 6.6.1, at 0 K with no vibrations. rev-vdW-DF2 relaxed the structures, and r²SCAN+rVV10, optB88-vdW and BEEF-vdW are single points on those. These calculations missed our marks against measured monolayers, as their changes of work function are off by 69 to 87%, mostly too negative, and their energies are unchecked. A second, harder search of 55 random layers found a packing over 0.1 eV lower for 3 of them, by up to 0.3 eV (16%). It moved their changes of work function, which depend strongly on the packing, by about 0.14 eV (12%) on average, and by up to 1.6 eV."], "members": [{"member": "R–COOH → RCOO* + H*", "note": "Protons moved as it relaxed. In each cell the molecules have given 1 to the face, where by the equation they give 2. The values are of the relaxed structure.", "rev-vdW-DF2": -1.74, "r²SCAN+rVV10": -1.75, "optB88-vdW": -1.74, "BEEF-vdW": -1.66}, {"member": "R–PO(OH)₂ → RPO₃H* + H*", "note": "Protons moved as it relaxed. In each cell the molecules have given 1 to the face, where by the equation they give 2. The values are of the relaxed structure.", "rev-vdW-DF2": -1.58, "r²SCAN+rVV10": -1.57, "optB88-vdW": -1.58, "BEEF-vdW": -1.53}, {"member": "R–SH → RS* + H*", "note": "Protons moved as it relaxed. In each cell the molecules have given 1 to the face, where by the equation they give 2. The values are of the relaxed structure.", "rev-vdW-DF2": -1.38, "r²SCAN+rVV10": -1.35, "optB88-vdW": -1.38, "BEEF-vdW": -1.32}], "agreement": {"margin": 0.3, "all methods": {"on_each_member's_sign": {"agree": 3, "disagree": 0}, "on_each_pair's_order": {"agree": 1, "disagree": 0, "too_close_to_tell": 2}}, "r²SCAN+rVV10 against rev-vdW-DF2": {"on_each_member's_sign": {"agree": 3, "disagree": 0}, "on_each_pair's_order": {"agree": 1, "disagree": 0, "too_close_to_tell": 2}, "mean_difference": 0.01, "mean_absolute_difference_as_percent_of_the_mean_size": 1.1, "mean_absolute_difference_in_changes_between_members_as_percent_of_their_mean_size": null}, "optB88-vdW against rev-vdW-DF2": {"on_each_member's_sign": {"agree": 3, "disagree": 0}, "on_each_pair's_order": {"agree": 1, "disagree": 0, "too_close_to_tell": 2}, "mean_difference": 0.0, "mean_absolute_difference_as_percent_of_the_mean_size": 0.0, "mean_absolute_difference_in_changes_between_members_as_percent_of_their_mean_size": null}, "BEEF-vdW against rev-vdW-DF2": {"on_each_member's_sign": {"agree": 3, "disagree": 0}, "on_each_pair's_order": {"agree": 1, "disagree": 0, "too_close_to_tell": 2}, "mean_difference": 0.0633, "mean_absolute_difference_as_percent_of_the_mean_size": 4.0, "mean_absolute_difference_in_changes_between_members_as_percent_of_their_mean_size": null}}}]}